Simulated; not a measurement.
{"formula": "Cs3GeSe3", "space_group": "C2/m", "property": "orbital make-up of the electronic states", "method": {"name": "r²SCAN+rVV10, with Löwdin's projections of the states", "program": "our DFT code", "known_error": "In our tests on 61 crystals, our DFT code and VASP agreed within 0.05 eV on a centre and 1 point on a share nine times in ten, but another choice of orbitals often changes a share by 10 to 60% of itself, and typically moves a centre by 0.1 eV, or by 0.3 for an early metal's d and 0.7 for a metal's p."}, "notes": ["Our DFT code projects the states on free atoms' orbitals, made orthogonal by Löwdin's method, and our own script averages over energy, so counts and shares are approximate.", "A shell's centre is the mean energy of the middle 80% of its filled states, over all its element's atoms, and its marks are the means around their 10% and 90% points. Its count includes its share of the bonds, so a formally empty shell has one too.", "Energies are from the valence-band top, and states are counted down to −17 eV. A shell may have gaps between its marks, so its centre is a mean and needn't be a level. Weight in a distant band can pull a mark far out, and the centre too.", "The shares of the highest filled and the lowest empty state are means over any states that are degenerate with them. Those within 0.3 eV can differ, since a flatter band nearby can outweigh that state.", "The rest of the states lies in shells that aren't named, such as most elements' outer s, or in no orbital, as between the atoms. Most metals' empty p shells aren't projected on, so their neighbours' counts and shares take in part of that weight.", "The empty d shell of Cs isn't projected on, so the other atoms' shares take in part of that weight.", "These states are calculated without spin–orbit coupling, which would split Cs 5p and Se 4p.", "The remaining notes are on the crystal's structure and ground state.", "The gap in r²SCAN+rVV10 is typically 20 to 30% too narrow, by our tests."], "structure": {"cell": {"a": 9.63, "b": 13.804, "c": 8.866, "beta": 115.12}, "sites": [["Cs", "4e", 0.25, 0.25, 0], ["Cs", "4h", 0, 0.1678, 0.5], ["Cs", "4i", 0.2759, 0, 0.3178], ["Ge", "4i", 0.3902, 0, 0.855], ["Se", "4i", 0.1475, 0, 0.8662], ["Se", "8j", 0.0916, 0.3597, 0.2907]], "relaxed_in": "r²SCAN+rVV10", "starting_structure": "a guess, made by putting other elements into another crystal's structure, and relaxing or resizing it with learned potentials"}, "values": {"filled_shells": {"Cs 5p": {"electrons_per_atom": 6.0, "centre_eV": -8.28, "lower_mark_eV": -8.6, "upper_mark_eV": -8.0}, "Ge 4s": {"electrons_per_atom": 1.3, "centre_eV": -8.66, "lower_mark_eV": -13.0, "upper_mark_eV": -5.4}, "Ge 4p": {"electrons_per_atom": 2.3, "centre_eV": null, "lower_mark_eV": null, "upper_mark_eV": -1.9}, "Se 4p": {"electrons_per_atom": 5.0, "centre_eV": -1.28, "lower_mark_eV": -3.9, "upper_mark_eV": -0.4}}, "shares_within_0.3_eV_of_the_valence_band_top_percent": {"Se 4p": 81, "Ge 4p": 8, "Ge 4s": 4, "the rest": 7}, "shares_within_0.3_eV_of_the_conduction_band_bottom_percent": {"Se 4p": 42, "Ge 4s": 30, "Ge 4p": 2, "the rest": 26}, "shares_of_the_highest_filled_state_percent": {"Se 4p": 82, "Ge 4p": 8, "Ge 4s": 3, "the rest": 6}, "shares_of_the_lowest_empty_state_percent": {"Se 4p": 38, "Ge 4s": 28, "Ge 4p": 2, "the rest": 32}}, "ground_state": {"method": "r²SCAN+rVV10", "program": "our DFT code", "energy_above_hull_meV_per_atom": 0, "magnetic_order": "none"}, "notes_on_the_results": {"notes": ["Part of Ge 4p lies far down, among the s bands, which pull its lower mark down to −11.8 eV, and can pull its centre too, which comes out at −4.47 eV, so neither is given as a value.", "The highest energy at which Cs 5p holds most of the states is −7.86 eV, with no empty range between that and the next filled states."]}, "run_times": {"this_property": ["Our DFT code, r²SCAN+rVV10 single point with density of states (14 atoms, 48 k-points, 448-point k-mesh for the density of states): 1.8 min on 16 vCPUs (Intel Xeon)."]}}